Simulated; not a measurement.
{"series": "Adsorption of the fluoromethanes on fluorinated rutile SnO₂(110), with 4.7 terminal F and 4.7 bridging F per nm²", "what_changes": "the number of F", "about": "These values are gathered from the members' own records, and the series may have further members that aren't given here. A pair of members is compared in the methods that have both. The methods disagree on it if two put it in opposite orders, each by more than any stated margin, and it's otherwise too close to tell if one is within that margin. Signs are counted likewise. A percentage is null where the mean size is within the margin. Agreement between methods doesn't show that they're right.", "quantities": [{"quantity": "adsorption energy, in eV", "methods_and_checks": ["Plane-wave PAW DFT, with one adsorbate in a periodic slab's cell. A learned potential proposed the poses, r²SCAN+rVV10 relaxed the best, and the other functionals took its lowest structure, which they relaxed again on metals and left as it was elsewhere, so another form may be lower in them. Each value is for the lowest structure found in which the adsorbate stays whole, counted from the clean slab and the free adsorbate, and is negative for binding. A member that reacted in every start, or in effect in its lowest structure, is missing. Reactions weren't searched for and no barrier was calculated, so a member with no remark on a lower product may be only metastable too. Members can also differ in their cell, as each one's coverage shows, and unlike surfaces in their slab's thickness and in how fully they're ended."], "members": [{"member": "CH4", "note": "0.8 per nm²; no bond to the surface; its class is unchecked against measurements", "r²SCAN+rVV10": -0.17, "rev-vdW-DF2": -0.13, "RPBE-D3": -0.14, "HSE06-D3": -0.17, "ωB97M-V": -0.17}, {"member": "CHF3", "note": "0.8 per nm²; no bond to the surface; its class is unchecked against measurements", "r²SCAN+rVV10": -0.35, "rev-vdW-DF2": -0.24, "RPBE-D3": -0.18, "HSE06-D3": -0.27, "ωB97M-V": -0.33}, {"member": "CF4", "note": "0.8 per nm²; no bond to the surface; its class is unchecked against measurements", "r²SCAN+rVV10": -0.25, "rev-vdW-DF2": -0.15, "RPBE-D3": -0.1, "HSE06-D3": -0.16, "ωB97M-V": -0.23}], "agreement": {"margin": 0.05, "all methods": {"on_each_member's_sign": {"agree": 3, "disagree": 0}, "on_each_pair's_order": {"agree": 1, "disagree": 0, "too_close_to_tell": 2}}, "rev-vdW-DF2 against r²SCAN+rVV10": {"on_each_member's_sign": {"agree": 3, "disagree": 0}, "on_each_pair's_order": {"agree": 2, "disagree": 0, "too_close_to_tell": 1}, "mean_difference": 0.0833, "mean_absolute_difference_as_percent_of_the_mean_size": 32.5, "mean_absolute_difference_in_changes_between_members_as_percent_of_their_mean_size": 38.9}, "RPBE-D3 against r²SCAN+rVV10": {"on_each_member's_sign": {"agree": 3, "disagree": 0}, "on_each_pair's_order": {"agree": 1, "disagree": 0, "too_close_to_tell": 2}, "mean_difference": 0.117, "mean_absolute_difference_as_percent_of_the_mean_size": 45.5, "mean_absolute_difference_in_changes_between_members_as_percent_of_their_mean_size": 77.8}, "HSE06-D3 against r²SCAN+rVV10": {"on_each_member's_sign": {"agree": 3, "disagree": 0}, "on_each_pair's_order": {"agree": 2, "disagree": 0, "too_close_to_tell": 1}, "mean_difference": 0.0567, "mean_absolute_difference_as_percent_of_the_mean_size": 22.1, "mean_absolute_difference_in_changes_between_members_as_percent_of_their_mean_size": 50.0}, "ωB97M-V against r²SCAN+rVV10": {"on_each_member's_sign": {"agree": 3, "disagree": 0}, "on_each_pair's_order": {"agree": 3, "disagree": 0}, "mean_difference": 0.0133, "mean_absolute_difference_as_percent_of_the_mean_size": 5.2, "mean_absolute_difference_in_changes_between_members_as_percent_of_their_mean_size": 11.1}}}]}